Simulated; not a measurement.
{"subject": "Diffusion of Re along the (11-21)[1-100] symmetric tilt boundary of Ru (hcp)", "series": ["Solutes and the host's own atoms diffusing along the (11-21)[1-100] symmetric tilt boundary of Ru (hcp), in which the moving element changes", "Diffusion of Re along grain boundaries of Ru (hcp), in which the boundary changes", "Diffusion of Re along the (11-21)[1-100] symmetric tilt boundary of metals, in which the host changes"], "method": "Plane-wave PAW r²SCAN, at a cutoff of 450 eV, with no spin–orbit coupling, zero-point energy, tunnelling or entropy. The periodic cell has 160 sites and one defect, 9.4 Å from its images. Its size is fixed, as are the atoms at its second boundary, 12.9 Å away. The perfect crystal's cell has 96 sites, and meshes that are about as dense. A learned potential proposed the defect's forms and the hops between them, some of several atoms at once, within about 4.5 Å of the boundary. An optimiser of ours then relaxed on r²SCAN's forces the forms that might be lowest, and the forms and saddles of the lowest routes, aiming at 0.03 eV/Å, on 5 k-points and with a Gaussian smearing of 0.25 eV. Those runs had no spin. It passed by those of the host's hops that the potential, corrected by the case's DFT results, put about 0.3 eV or more under their route's top. Hops in which atoms pass from site to site in a ring round the cell were left out. Each relaxed hop was traced from end to end, in steps that move no atom by more than about 1 Å, so a short one may have no points but its ends and its top. No frequencies were calculated. Each energy is a single point on 29 k-points, with a search for lower electronic states, extrapolated from a smearing of 0.15 eV. There the program solves a few k-points and interpolates to the rest, and the search's trials take a coarser mesh. The other methods are such single points on r²SCAN's deciding structures, on 29 k-points, scaled to their own volume of Ru: PBEsol (360 eV, lengths × 0.9954) and RPBE (360 eV, lengths × 1.0116). Lengths, charges and moments are r²SCAN's. A route is a chain of hops that carries Re on without end, at least partly along the named direction, and its migration barrier is its highest point over that defect's lowest form. A guest and its vacancy or extra atom travel together, within about half the cell's width, so routes on which they part are left out. Each activation energy counts from the lowest state in its own cell, so where the boundary binds the mover it can have a higher one than the crystal and still carry more. An activation energy adds the cost of forming that defect from the lowest state of Re in the same cell, with the host's atoms taken from or given to the perfect crystal.", "known_errors": "In random cases without a gap, a second search, twice as hard and on another potential, changed the easiest direction's value by 0.03 eV on average (2% of the mean value), and by over 0.1 eV in 4 of 32, and the other direction's by 0.02 eV on average (1% of the mean value), and by over 0.1 eV in 3 of 32. In tests, mostly of metals' grain boundaries, a new search in a cell of about twice the area changed the easiest direction's value by 0.15 eV on average (8% of the mean value), and by over 0.1 eV in 7 of 12, and the other direction's by 0.13 eV on average (6% of the mean value), and by over 0.1 eV in 3 of 11. One ordered boundary or interface at 0 K isn't a real one, which is more disordered and has many routes.", "lab_check": "This sort missed its lab check, of activation energies in metals. Differences between guests in one metal were off by 0.41 eV, or 148% of their measured size. Differences between metals' self-diffusion were off by 0.50 eV, or 54% of their measured size. Most guests' measurements are of the triple product, which includes segregation, and were compared with the route's top over the guest in the perfect crystal. The median of three of our higher-energy boundaries stood for a polycrystal. Each was taken in its easiest direction, though a real polycrystal needs the harder ones too.", "clean_boundary": {"method": "r²SCAN", "crystal": "hcp", "disorientation_deg": 35.21, "energy_J_m2": 0.995, "excess_volume_A": 0.05, "work_of_separation_J_m2": 6.13, "roomiest_hole_radius_A": 1.89, "roomiest_hole_radius_in_the_bulk_A": 1.89, "repeat_in_coincidence_cells": 1, "found_by": "A search of 2,897 trials on interatomic potentials, ranked by the learned PET-MAD, varied the grains' slide, the boundary's number of atoms and its repeat, at the crystal's composition. r²SCAN relaxed the lowest candidates, and this is the lowest of those that ended soundly, or the simplest that ties with it."}, "in_the_perfect_crystal": [{"defect": "Re on a site", "searched": {"PET-MAD": {"starts": 5, "forms": 1}, "r²SCAN": {"forms": 1}}, "forms": [{"form": "A", "Re": {"neighbours_A": {"Ru": [2.64, 2.64, 2.64, 2.64, 2.64, 2.64, 2.71, 2.71, 2.71, 2.71, 2.71, 2.71]}, "next_atom_beyond_those_A": 3.78, "Voronoi_volume_A3": 13.5, "from_the_nearest_Ru_site_A": 0.0, "Bader_charge_e": 0.35}, "over_the_lowest_form_eV": {"r²SCAN": 0.0}}], "lowest_form_over_the_lowest_state_of_Re_here_eV": {"r²SCAN": 0.0, "PBEsol": 0.0, "RPBE": 0.0}}, {"defect": "Re in place of Ru, with one Ru vacancy", "searched": {"PET-MAD": {"starts": 40, "forms": 13, "paths": 31}, "r²SCAN": {"forms": 12, "paths": 2, "further_tops_looked_at": 2}}, "forms": [{"form": "A", "Re": {"neighbours_A": {"Ru": [2.64, 2.64, 2.64, 2.64, 2.64, 2.65, 2.71, 2.71, 2.71, 2.71, 2.72, 2.72]}, "next_atom_beyond_those_A": 3.77, "Voronoi_volume_A3": 13.6, "from_the_nearest_Ru_site_A": 0.0, "Bader_charge_e": 0.38}, "emptiest_Ru_site_before_it_was_emptied": {"neighbours_A": {"Ru": [2.64, 2.64, 2.64, 2.64, 2.64, 2.64, 2.7, 2.7, 2.7, 2.7, 2.7, 2.7]}, "next_atom_beyond_those_A": 3.78, "Voronoi_volume_A3": 13.5}, "nearest_atom_to_that_site_now_A": 2.61, "Re_to_that_A": 5.41, "over_the_lowest_form_eV": {"r²SCAN": 0.0}}, {"form": "B", "Re": {"neighbours_A": {"Ru": [2.64, 2.64, 2.64, 2.65, 2.65, 2.66, 2.69, 2.7, 2.71, 2.71, 2.71, 2.72]}, "next_atom_beyond_those_A": 3.77, "Voronoi_volume_A3": 13.5, "from_the_nearest_Ru_site_A": 0.02, "Bader_charge_e": 0.36}, "emptiest_Ru_site_before_it_was_emptied": {"neighbours_A": {"Ru": [2.64, 2.64, 2.64, 2.64, 2.64, 2.64, 2.7, 2.7, 2.7, 2.7, 2.7, 2.7]}, "next_atom_beyond_those_A": 3.78, "Voronoi_volume_A3": 13.5}, "nearest_atom_to_that_site_now_A": 2.6, "Re_to_that_A": 5.03, "over_the_lowest_form_eV": {"r²SCAN": 0.01}}, {"form": "C", "Re": {"neighbours_A": {"Ru": [2.63, 2.63, 2.64, 2.64, 2.64, 2.65, 2.71, 2.71, 2.71, 2.71, 2.71, 2.72]}, "next_atom_beyond_those_A": 3.78, "Voronoi_volume_A3": 13.5, "from_the_nearest_Ru_site_A": 0.02, "Bader_charge_e": 0.34}, "emptiest_Ru_site_before_it_was_emptied": {"neighbours_A": {"Ru": [2.64, 2.64, 2.64, 2.64, 2.64, 2.64, 2.7, 2.7, 2.7, 2.7, 2.7, 2.7]}, "next_atom_beyond_those_A": 3.78, "Voronoi_volume_A3": 13.5}, "nearest_atom_to_that_site_now_A": 2.61, "Re_to_that_A": 3.76, "over_the_lowest_form_eV": {"r²SCAN": 0.04}}, {"form": "D", "Re": {"neighbours_A": {"Ru": [2.63, 2.63, 2.63, 2.63, 2.65, 2.65, 2.65, 2.71, 2.71, 2.75, 2.75]}, "next_atom_beyond_those_A": 3.74, "Voronoi_volume_A3": 14.6, "from_the_nearest_Ru_site_A": 0.05, "Bader_charge_e": 0.34}, "emptiest_Ru_site_before_it_was_emptied": {"neighbours_A": {"Ru": [2.64, 2.64, 2.64, 2.64, 2.64, 2.64, 2.7, 2.7, 2.7, 2.7, 2.7, 2.7]}, "next_atom_beyond_those_A": 3.78, "Voronoi_volume_A3": 13.5}, "nearest_atom_to_that_site_now_A": 2.6, "Re_to_that_A": 2.6, "over_the_lowest_form_eV": {"r²SCAN": 0.08}}], "lowest_form_over_the_lowest_state_of_Re_here_eV": {"r²SCAN": 2.83, "PBEsol": 3.06, "RPBE": 2.67}, "main_hops": [{"hop": 1, "between_forms": ["D", "D"], "atoms_that_move_A": [["Re", 2.55]], "Re_at_the_top": {"neighbours_A": {"Ru": [2.45, 2.45, 2.45, 2.45]}, "next_atom_beyond_those_A": 2.97, "Voronoi_volume_A3": 17.2, "Bader_charge_e": 0.36}, "top_over_its_two_ends_eV": {"r²SCAN": [2.37, 2.37]}, "top_over_the_lowest_form_eV": {"r²SCAN": 2.45}}, {"hop": 2, "between_forms": ["D", "one that isn't listed"], "atoms_that_move_A": [["Ru", 2.58]], "Ru_at_the_top": {"neighbours_A": {"Re": [2.43], "Ru": [2.46, 2.46, 2.49]}, "next_atom_beyond_those_A": 2.93, "Voronoi_volume_A3": 17.3, "Bader_charge_e": 0.02}, "top_over_the_lowest_form_eV": {"r²SCAN": 2.46}}], "lowest_route_in_any_direction": {"hops_in_a_repeat": 6, "repeat_A": 4.26, "highest_hop": 2, "migration_barrier_eV": {"r²SCAN": 2.46, "PBEsol": 2.54, "RPBE": 2.28}}}, {"defect": "Re as an interstitial, or on a site beside an interstitial Ru atom", "not_calculated": "The learned potential put this defect's forms, and any routes that it found, over 1 eV above another's."}], "at_the_boundary": [{"defect": "Re on a site", "searched": {"PET-MAD": {"starts": 23, "forms": 7}, "r²SCAN": {"forms": 7}}, "forms": [{"form": "A", "Re": {"height_A": 3.88, "neighbours_A": {"Ru": [2.63, 2.64, 2.65, 2.65, 2.65, 2.66, 2.68, 2.69, 2.71, 2.72, 2.72, 2.73]}, "next_atom_beyond_those_A": 3.7, "Voronoi_volume_A3": 13.5, "from_the_nearest_Ru_site_A": 0.01, "Bader_charge_e": 0.36}, "over_the_lowest_form_eV": {"r²SCAN": 0.0}}, {"form": "B", "Re": {"height_A": 1.95, "neighbours_A": {"Ru": [2.57, 2.62, 2.64, 2.65, 2.66, 2.67, 2.68, 2.71, 2.71, 2.74, 2.74, 2.77]}, "next_atom_beyond_those_A": 3.65, "Voronoi_volume_A3": 13.6, "from_the_nearest_Ru_site_A": 0.01, "Bader_charge_e": 0.34}, "over_the_lowest_form_eV": {"r²SCAN": 0.02}}], "lowest_form_over_the_lowest_state_of_Re_here_eV": {"r²SCAN": 0.0, "PBEsol": 0.0, "RPBE": 0.0}}, {"defect": "Re in place of Ru, with one Ru vacancy", "searched": {"PET-MAD": {"starts": 267, "forms": 238, "paths": 412}, "r²SCAN": {"forms": 64, "paths": 34, "further_tops_looked_at": 17}}, "forms": [{"form": "A", "Re": {"height_A": 1.3, "neighbours_A": {"Ru": [2.53, 2.55, 2.56, 2.63, 2.65, 2.7, 2.72, 2.72, 2.75, 2.86, 2.87, 3.14, 3.26]}, "next_atom_beyond_those_A": 3.74, "Voronoi_volume_A3": 13.9, "from_the_nearest_Ru_site_A": 0.09, "Bader_charge_e": 0.37}, "emptiest_Ru_site_before_it_was_emptied": {"height_A": 1.34, "neighbours_A": {"Ru": [2.57, 2.58, 2.58, 2.63, 2.67, 2.67, 2.68, 2.69, 2.69, 2.7, 2.85, 3.11]}, "next_atom_beyond_those_A": 3.41, "Voronoi_volume_A3": 13.7}, "nearest_atom_to_that_site_now_A": 2.3, "Re_to_that_A": 4.98, "over_the_lowest_form_eV": {"r²SCAN": 0.0}}, {"form": "B", "Re": {"height_A": 0.68, "neighbours_A": {"Ru": [2.51, 2.54, 2.62, 2.64, 2.65, 2.67, 2.7, 2.72, 2.73, 2.75, 2.96, 3.08]}, "next_atom_beyond_those_A": 3.37, "Voronoi_volume_A3": 13.8, "from_the_nearest_Ru_site_A": 0.05, "Bader_charge_e": 0.37}, "emptiest_Ru_site_before_it_was_emptied": {"height_A": 0.72, "neighbours_A": {"Ru": [2.52, 2.57, 2.61, 2.64, 2.65, 2.65, 2.66, 2.67, 2.7, 2.72, 2.99, 3.11]}, "next_atom_beyond_those_A": 3.41, "Voronoi_volume_A3": 13.7}, "nearest_atom_to_that_site_now_A": 2.38, "Re_to_that_A": 5.04, "over_the_lowest_form_eV": {"r²SCAN": 0.03}}, {"form": "C", "Re": {"height_A": 1.26, "neighbours_A": {"Ru": [2.59, 2.61, 2.62, 2.64, 2.66, 2.67, 2.69, 2.7, 2.72, 2.74, 2.79, 2.98]}, "next_atom_beyond_those_A": 3.45, "Voronoi_volume_A3": 13.8, "from_the_nearest_Ru_site_A": 0.11, "Bader_charge_e": 0.36}, "emptiest_Ru_site_before_it_was_emptied": {"height_A": 1.34, "neighbours_A": {"Ru": [2.57, 2.58, 2.58, 2.63, 2.67, 2.67, 2.68, 2.69, 2.69, 2.7, 2.85, 3.11]}, "next_atom_beyond_those_A": 3.41, "Voronoi_volume_A3": 13.7}, "nearest_atom_to_that_site_now_A": 2.33, "Re_to_that_A": 5.03, "over_the_lowest_form_eV": {"r²SCAN": 0.05}}, {"form": "D", "Re": {"height_A": 1.33, "neighbours_A": {"Ru": [2.57, 2.57, 2.59, 2.63, 2.67, 2.68, 2.69, 2.69, 2.7, 2.72, 2.89, 3.03]}, "next_atom_beyond_those_A": 3.46, "Voronoi_volume_A3": 13.8, "from_the_nearest_Ru_site_A": 0.04, "Bader_charge_e": 0.35}, "emptiest_Ru_site_before_it_was_emptied": {"height_A": 1.34, "neighbours_A": {"Ru": [2.57, 2.58, 2.58, 2.63, 2.67, 2.67, 2.68, 2.69, 2.69, 2.7, 2.85, 3.11]}, "next_atom_beyond_those_A": 3.41, "Voronoi_volume_A3": 13.7}, "nearest_atom_to_that_site_now_A": 2.34, "Re_to_that_A": 5.61, "over_the_lowest_form_eV": {"r²SCAN": 0.11}}, {"form": "E", "Re": {"height_A": 0.04, "neighbours_A": {"Ru": [2.48, 2.61, 2.62, 2.68, 2.7, 2.71, 2.72, 2.73, 2.75, 2.83, 2.91]}, "next_atom_beyond_those_A": 3.66, "Voronoi_volume_A3": 15.1, "from_the_nearest_Ru_site_A": 0.11, "Bader_charge_e": 0.31}, "emptiest_Ru_site_before_it_was_emptied": {"height_A": 0.72, "neighbours_A": {"Ru": [2.52, 2.57, 2.61, 2.64, 2.65, 2.65, 2.66, 2.67, 2.7, 2.72, 2.99, 3.11]}, "next_atom_beyond_those_A": 3.41, "Voronoi_volume_A3": 13.7}, "nearest_atom_to_that_site_now_A": 2.38, "Re_to_that_A": 2.5, "over_the_lowest_form_eV": {"r²SCAN": 0.12}}, {"form": "F", "Re": {"height_A": 0.63, "neighbours_A": {"Ru": [2.58, 2.58, 2.59, 2.62, 2.62, 2.7, 2.72, 2.73, 2.73, 2.8, 3.05]}, "next_atom_beyond_those_A": 3.38, "Voronoi_volume_A3": 14.9, "from_the_nearest_Ru_site_A": 0.15, "Bader_charge_e": 0.33}, "emptiest_Ru_site_before_it_was_emptied": {"height_A": 0.0, "neighbours_A": {"Ru": [2.58, 2.58, 2.61, 2.61, 2.65, 2.65, 2.71, 2.71, 2.78, 2.78, 2.85, 2.85]}, "next_atom_beyond_those_A": 3.63, "Voronoi_volume_A3": 13.7}, "nearest_atom_to_that_site_now_A": 2.43, "Re_to_that_A": 2.49, "over_the_lowest_form_eV": {"r²SCAN": 0.24}}], "lowest_form_over_the_lowest_state_of_Re_here_eV": {"r²SCAN": 1.85, "PBEsol": 2.05, "RPBE": 1.77}, "main_hops": [{"hop": 1, "between_forms": ["one that isn't listed", "one that isn't listed"], "atoms_that_move_A": [["Ru", 2.55]], "Ru_at_the_top": {"height_A": 0.01, "neighbours_A": {"Ru": [2.46, 2.46, 2.61, 2.62, 2.62, 2.63, 2.88, 2.9]}, "next_atom_beyond_those_A": 3.29, "Voronoi_volume_A3": 16.7, "Bader_charge_e": 0.05}, "top_over_the_lowest_form_eV": {"r²SCAN": 1.47}}, {"hop": 2, "between_forms": ["one that isn't listed", "one that isn't listed"], "atoms_that_move_A": [["Re", 2.37]], "Re_at_the_top": {"height_A": 0.7, "neighbours_A": {"Ru": [2.51, 2.53, 2.57, 2.59, 2.75, 2.87, 2.9, 2.91]}, "next_atom_beyond_those_A": 3.17, "Voronoi_volume_A3": 17.1, "Bader_charge_e": 0.36}, "top_over_the_lowest_form_eV": {"r²SCAN": 1.5}}, {"hop": 3, "between_forms": ["E", "F"], "atoms_that_move_A": [["Re", 2.38]], "Re_at_the_top": {"height_A": 0.28, "neighbours_A": {"Ru": [2.41, 2.49, 2.52, 2.57, 2.76, 2.98, 2.99, 3.01]}, "next_atom_beyond_those_A": 3.22, "Voronoi_volume_A3": 16.9, "Bader_charge_e": 0.34}, "top_over_its_two_ends_eV": {"r²SCAN": [1.38, 1.26]}, "top_over_the_lowest_form_eV": {"r²SCAN": 1.5}}, {"hop": 4, "between_forms": ["one that isn't listed", "one that isn't listed"], "atoms_that_move_A": [["Ru", 2.49]], "Ru_at_the_top": {"height_A": 0.26, "neighbours_A": {"Ru": [2.39, 2.49, 2.54, 2.59, 2.75, 2.99, 3.01], "Re": [3.05]}, "next_atom_beyond_those_A": 3.23, "Voronoi_volume_A3": 16.9, "Bader_charge_e": 0.04}, "top_over_the_lowest_form_eV": {"r²SCAN": 1.5}}, {"hop": 5, "between_forms": ["D", "A"], "atoms_that_move_A": [["Ru", 2.56]], "Ru_at_the_top": {"height_A": 0.04, "neighbours_A": {"Ru": [2.45, 2.47, 2.59, 2.6, 2.6, 2.63, 2.82, 2.86]}, "next_atom_beyond_those_A": 3.34, "Voronoi_volume_A3": 16.5, "Bader_charge_e": 0.07, "moment_muB": 0.45}, "top_over_its_two_ends_eV": {"r²SCAN": [1.45, 1.56]}, "top_over_the_lowest_form_eV": {"r²SCAN": 1.56}}], "lowest_route_along_[1-100]": {"hops_in_a_repeat": 26, "repeat_A": {"[1-100]": 4.68, "[11-2-6]": 0.0}, "highest_hop": 4, "migration_barrier_eV": {"r²SCAN": 1.5, "PBEsol": 1.51, "RPBE": 1.39}}, "lowest_route_along_[11-2-6]": {"hops_in_a_repeat": 31, "repeat_A": {"[1-100]": 2.34, "[11-2-6]": 4.47}, "highest_hop": 5, "migration_barrier_eV": {"r²SCAN": 1.56, "PBEsol": 1.61, "RPBE": 1.44}}}, {"defect": "Re as an interstitial, or on a site beside an interstitial Ru atom", "not_calculated": "The learned potential put this defect's forms, and any routes that it found, over 1 eV above another's."}], "result": {"in the perfect crystal": {"carried_in_r²SCAN_by": "Re in place of Ru, with one Ru vacancy", "activation_energy_eV": {"r²SCAN": 5.3, "PBEsol": 5.6, "RPBE": 4.95}}, "along [1-100]": {"carried_in_r²SCAN_by": "Re in place of Ru, with one Ru vacancy", "activation_energy_eV": {"r²SCAN": 3.35, "PBEsol": 3.56, "RPBE": 3.16}}, "along [11-2-6]": {"carried_in_r²SCAN_by": "Re in place of Ru, with one Ru vacancy", "activation_energy_eV": {"r²SCAN": 3.41, "PBEsol": 3.66, "RPBE": 3.2}}, "segregation_energy_eV_negative_if_bound": {"r²SCAN": -0.05, "PBEsol": -0.05, "RPBE": -0.04}, "easiest_top_over_the_lowest_state_in_the_perfect_crystal_eV": {"r²SCAN": 3.31, "PBEsol": 3.51, "RPBE": 3.12}, "easiest_direction_less_the_perfect_crystal_eV": {"r²SCAN": -1.95, "PBEsol": -2.04, "RPBE": -1.79}, "agreement": "The methods agree on the sign. In r²SCAN, PBEsol and RPBE the activation energy is lower along the boundary. They span 0.25 eV, or 12% of the largest.", "with_the_segregation_energy_counted": {"about": "That difference plus the segregation energy is the change in the activation energy of the flux of Re, while it's dilute and in equilibrium with the perfect crystal. A strongly bound one soon fills its sites, and then gains less.", "easiest_direction_less_the_perfect_crystal_eV": {"r²SCAN": -1.99, "PBEsol": -2.09, "RPBE": -1.83}, "agreement": "The methods agree on the sign. In r²SCAN, PBEsol and RPBE that flux has a lower activation energy along the boundary. They span 0.26 eV, or 12% of the largest."}, "log10_rates": {"about": "The common logarithm of (kT/h) exp(−E/kT), per second, with that activation energy as E. The prefactor is assumed, and entropies and correlation are left out, so it may be off by a few powers of ten.", "at_100_C": {"easiest direction": {"r²SCAN": -32.4, "PBEsol": -35.2, "RPBE": -29.8, "spread": 5.4}, "perfect crystal": {"r²SCAN": -58.7, "PBEsol": -62.7, "RPBE": -54.0, "spread": 8.7}}, "at_400_C": {"easiest direction": {"r²SCAN": -11.9, "PBEsol": -13.5, "RPBE": -10.5, "spread": 3.0}, "perfect crystal": {"r²SCAN": -26.5, "PBEsol": -28.8, "RPBE": -23.9, "spread": 4.9}}}}, "structures": {"of": "Re in place of Ru, with one Ru vacancy, at the boundary, relaxed in r²SCAN", "cell_A": [[9.3673, 0.0, 0.0], [-4.6836, 8.9433, 0.0], [0.0, 0.0, 25.8807]], "boundary_at_z_A": 12.94, "symbols": "Ru Ru Ru Ru Ru Ru Ru Ru Ru Ru Ru Ru Ru Ru Ru Ru Ru Ru Ru Ru Ru Ru Ru Ru Ru Ru Ru Ru Ru Ru Ru Ru Ru Ru Ru Ru Ru Ru Ru Ru Ru Ru Ru Ru Ru Ru Ru Ru Ru Ru Ru Ru Ru Ru Ru Ru Ru Ru Ru Ru Ru Ru Ru Ru Ru Ru Ru Ru Ru Ru Ru Ru Ru Ru Ru Ru Ru Ru Ru Ru Ru Ru Ru Ru Ru Ru Ru Ru Ru Ru Ru Ru Ru Ru Ru Ru Ru Ru Ru Ru Ru Ru Ru Ru Ru Ru Ru Ru Ru Ru Ru Ru Ru Ru Ru Ru Ru Ru Ru Ru Ru Ru Ru Ru Ru Ru Ru Ru Ru Ru Ru Ru Ru Ru Ru Ru Ru Ru Ru Ru Ru Ru Ru Ru Ru Ru Ru Ru Ru Ru Ru Ru Ru Ru Ru Ru Ru Ru Re", "lowest_form_A": [[2.34, 2.52, 0.0], [1.03, 0.38, 0.72], [0.16, 2.82, 1.34], [3.35, 0.81, 1.94], [1.33, 0.81, 23.94], [-0.16, 2.82, 24.54], [3.65, 0.38, 25.16], [0.0, 6.99, 0.0], [-1.31, 4.85, 0.72], [-2.18, 7.29, 1.34], [1.01, 5.28, 1.94], [-1.01, 5.28, 23.94], [-2.5, 7.29, 24.54], [1.31, 4.85, 25.16], [7.02, 2.52, 0.0], [5.72, 0.38, 0.72], [4.84, 2.82, 1.34], [8.03, 0.81, 1.94], [6.02, 0.81, 23.94], [4.53, 2.82, 24.54], [8.33, 0.38, 25.16], [4.68, 6.99, 0.0], [3.38, 4.85, 0.72], [2.5, 7.29, 1.34], [5.69, 5.28, 1.94], [3.68, 5.28, 23.94], [2.18, 7.29, 24.54], [5.99, 4.85, 25.16], [2.5, 3.23, 2.61], [0.97, 1.21, 3.25], [0.19, 3.66, 3.89], [3.32, 1.63, 4.54], [2.53, 4.07, 5.2], [0.98, 2.04, 5.84], [2.53, 0.01, 6.47], [3.32, 2.45, 7.12], [0.2, 0.41, 7.78], [0.98, 2.87, 8.42], [2.53, 0.85, 9.07], [-1.34, 3.28, 9.69], [0.17, 1.24, 10.34], [0.98, 3.68, 11.0], [-1.3, 4.13, 12.22], [-0.05, 1.98, 12.97], [1.34, 4.05, 13.63], [2.18, 1.61, 14.27], [-1.0, 3.64, 14.88], [-0.17, 1.21, 15.52], [1.35, 3.24, 16.18], [2.14, 0.79, 16.83], [-0.98, 2.82, 17.47], [-0.2, 0.38, 18.12], [1.36, 2.42, 18.76], [2.15, -0.02, 19.4], [-0.98, 2.02, 20.04], [2.15, 4.05, 20.68], [1.37, 1.61, 21.34], [-0.19, 3.64, 21.99], [3.71, 1.2, 22.63], [2.18, 3.22, 23.27], [0.16, 7.7, 2.61], [-1.37, 5.68, 3.25], [-2.15, 8.14, 3.89], [0.97, 6.1, 4.54], [0.19, 8.55, 5.19], [-1.36, 6.51, 5.83], [0.19, 4.49, 6.47], [0.98, 6.93, 7.12], [-2.14, 4.89, 7.75], [-1.36, 7.35, 8.4], [0.19, 5.32, 9.07], [-3.71, 7.75, 9.75], [-2.17, 5.72, 10.31], [-1.35, 8.17, 10.98], [0.17, 6.16, 11.58], [-3.62, 8.62, 12.22], [-2.46, 6.41, 12.88], [-1.05, 8.53, 13.63], [-0.21, 6.07, 14.21], [-3.37, 8.09, 14.87], [-2.53, 5.68, 15.53], [-0.99, 7.71, 16.16], [-0.21, 5.27, 16.81], [-3.33, 7.3, 17.46], [-2.54, 4.86, 18.11], [-0.98, 6.89, 18.76], [-0.19, 4.46, 19.4], [-3.32, 6.49, 20.04], [-0.19, 8.52, 20.68], [-0.97, 6.08, 21.34], [-2.54, 8.12, 21.99], [1.37, 5.67, 22.63], [-0.16, 7.7, 23.27], [7.18, 3.23, 2.61], [5.66, 1.21, 3.25], [4.88, 3.66, 3.89], [8.0, 1.63, 4.54], [7.22, 4.07, 5.2], [5.66, 2.05, 5.84], [7.22, 0.01, 6.48], [8.01, 2.43, 7.12], [4.88, 0.42, 7.77], [5.67, 2.86, 8.41], [7.23, 0.82, 9.08], [3.33, 3.3, 9.71], [4.86, 1.28, 10.34], [5.7, 3.7, 11.03], [7.21, 1.68, 11.59], [3.57, 4.31, 12.24], [4.64, 1.97, 12.95], [5.95, 4.08, 13.65], [6.86, 1.62, 14.27], [3.66, 3.65, 14.86], [4.5, 1.22, 15.53], [6.04, 3.24, 16.18], [6.82, 0.79, 16.82], [3.7, 2.83, 17.47], [4.49, 0.39, 18.12], [6.04, 2.42, 18.76], [6.83, -0.02, 19.4], [3.7, 2.02, 20.04], [6.83, 4.05, 20.68], [6.05, 1.61, 21.34], [4.49, 3.65, 21.99], [8.39, 1.19, 22.63], [6.87, 3.22, 23.27], [4.84, 7.7, 2.61], [3.32, 5.68, 3.25], [2.54, 8.13, 3.89], [5.65, 6.1, 4.55], [4.87, 8.54, 5.2], [3.32, 6.52, 5.84], [4.87, 4.49, 6.51], [5.67, 6.92, 7.11], [2.53, 4.9, 7.76], [3.33, 7.32, 8.42], [4.88, 5.32, 9.07], [0.98, 7.77, 9.7], [2.52, 5.74, 10.35], [3.39, 8.12, 11.01], [1.06, 8.61, 12.24], [2.23, 6.44, 13.0], [3.62, 8.54, 13.62], [4.5, 6.09, 14.2], [1.31, 8.1, 14.89], [2.14, 5.68, 15.54], [3.69, 7.71, 16.16], [4.48, 5.27, 16.79], [1.36, 7.3, 17.47], [2.14, 4.86, 18.12], [3.7, 6.89, 18.76], [4.49, 4.46, 19.4], [1.36, 6.49, 20.04], [4.49, 8.52, 20.68], [3.71, 6.08, 21.33], [2.15, 8.12, 21.99], [6.05, 5.67, 22.63], [4.52, 7.69, 23.27], [2.49, 1.73, 11.64]], "top_of_the_easiest_route_A": [[2.34, 2.52, 0.0], [1.03, 0.38, 0.72], [0.16, 2.82, 1.34], [3.35, 0.81, 1.94], [1.33, 0.81, 23.94], [-0.16, 2.82, 24.54], [3.65, 0.38, 25.16], [0.0, 6.99, 0.0], [-1.31, 4.85, 0.72], [-2.18, 7.29, 1.34], [1.01, 5.28, 1.94], [-1.01, 5.28, 23.94], [-2.5, 7.29, 24.54], [1.31, 4.85, 25.16], [7.02, 2.52, 0.0], [5.72, 0.38, 0.72], [4.84, 2.82, 1.34], [8.03, 0.81, 1.94], [6.02, 0.81, 23.94], [4.53, 2.82, 24.54], [8.33, 0.38, 25.16], [4.68, 6.99, 0.0], [3.38, 4.85, 0.72], [2.5, 7.29, 1.34], [5.69, 5.28, 1.94], [3.68, 5.28, 23.94], [2.18, 7.29, 24.54], [5.99, 4.85, 25.16], [2.5, 3.24, 2.61], [0.97, 1.22, 3.25], [0.19, 3.68, 3.89], [3.31, 1.65, 4.55], [2.54, 4.1, 5.2], [0.98, 2.08, 5.84], [2.54, 0.05, 6.48], [3.32, 2.49, 7.12], [0.2, 0.47, 7.76], [0.98, 2.91, 8.43], [2.55, 0.89, 9.07], [-1.34, 3.35, 9.7], [0.21, 1.31, 10.39], [0.97, 3.71, 11.06], [2.69, 1.73, 11.7], [-0.12, 1.94, 13.02], [1.32, 4.02, 13.67], [2.1, 1.53, 14.29], [-1.0, 3.58, 14.92], [-0.16, 1.14, 15.54], [1.32, 3.19, 16.18], [2.14, 0.74, 16.82], [-0.98, 2.78, 17.48], [-0.2, 0.32, 18.12], [1.36, 2.38, 18.77], [2.15, -0.05, 19.41], [-0.98, 1.99, 20.04], [2.15, 4.02, 20.69], [1.37, 1.59, 21.34], [-0.19, 3.63, 21.99], [3.71, 1.18, 22.63], [2.18, 3.21, 23.27], [0.16, 7.71, 2.61], [-1.37, 5.69, 3.25], [-2.15, 8.15, 3.89], [0.97, 6.12, 4.55], [0.19, 8.57, 5.19], [-1.36, 6.55, 5.84], [0.19, 4.52, 6.48], [0.98, 6.96, 7.12], [-2.15, 4.94, 7.76], [-1.36, 7.38, 8.41], [0.2, 5.36, 9.07], [-3.68, 7.83, 9.7], [-2.19, 5.78, 10.34], [-1.3, 8.24, 10.98], [0.15, 6.18, 11.6], [-3.51, 8.68, 12.3], [-2.44, 6.41, 13.02], [-1.1, 8.55, 13.56], [-0.18, 6.02, 14.24], [-3.36, 8.01, 14.9], [-2.52, 5.63, 15.52], [-0.99, 7.66, 16.17], [-0.2, 5.22, 16.83], [-3.32, 7.24, 17.48], [-2.54, 4.81, 18.12], [-0.98, 6.86, 18.76], [-0.19, 4.42, 19.41], [-3.32, 6.46, 20.04], [-0.19, 8.5, 20.69], [-0.98, 6.06, 21.34], [-2.53, 8.1, 21.99], [1.37, 5.65, 22.63], [-0.16, 7.68, 23.27], [7.19, 3.24, 2.61], [5.66, 1.22, 3.25], [4.88, 3.68, 3.89], [8.0, 1.66, 4.55], [7.22, 4.1, 5.19], [5.66, 2.07, 5.83], [7.22, 0.05, 6.47], [8.0, 2.49, 7.11], [4.89, 0.47, 7.78], [5.66, 2.92, 8.42], [7.24, 0.89, 9.06], [3.32, 3.33, 9.71], [4.88, 1.33, 10.33], [5.7, 3.79, 10.92], [7.21, 1.73, 11.54], [3.37, 4.22, 12.23], [5.34, 2.85, 13.2], [6.93, 1.42, 14.27], [3.62, 3.59, 14.92], [4.49, 1.16, 15.52], [6.04, 3.18, 16.11], [6.83, 0.74, 16.83], [3.7, 2.78, 17.48], [4.49, 0.35, 18.1], [6.04, 2.38, 18.73], [6.83, -0.05, 19.41], [3.71, 1.98, 20.04], [6.83, 4.02, 20.68], [6.05, 1.59, 21.34], [4.49, 3.62, 21.99], [8.39, 1.18, 22.63], [6.87, 3.22, 23.27], [4.84, 7.71, 2.61], [3.31, 5.69, 3.25], [2.54, 8.15, 3.89], [5.66, 6.13, 4.54], [4.88, 8.57, 5.2], [3.32, 6.55, 5.84], [4.87, 4.52, 6.47], [5.66, 6.97, 7.11], [2.53, 4.94, 7.76], [3.31, 7.39, 8.41], [4.86, 5.39, 9.04], [1.0, 7.82, 9.72], [2.47, 5.77, 10.34], [3.33, 8.22, 10.98], [4.85, 6.24, 11.59], [1.05, 8.72, 12.31], [2.24, 6.44, 12.98], [3.72, 8.42, 13.63], [4.59, 5.88, 14.17], [1.33, 8.05, 14.91], [2.15, 5.64, 15.55], [3.7, 7.62, 16.15], [4.49, 5.2, 16.81], [1.37, 7.25, 17.48], [2.15, 4.82, 18.13], [3.7, 6.85, 18.76], [4.49, 4.42, 19.4], [1.36, 6.46, 20.05], [4.49, 8.49, 20.68], [3.71, 6.06, 21.34], [2.15, 8.1, 21.99], [6.05, 5.65, 22.63], [4.53, 7.68, 23.27], [-1.4, 4.14, 12.34]]}, "run_times": ["search for forms and paths on the learned potential PET-MAD, 18 runs (95 to 160 atoms): 2 to 2,117 s each on 8 vCPUs (AMD EPYC, Intel Xeon).", "search for forms and paths on the learned potential PET-MAD, 2 runs (159 to 161 atoms): 2,697 to 9,281 s each on 16 vCPUs (AMD EPYC).", "force constants on the learned potential PET-MAD, from which DFT's optimiser starts, 32 runs (159 to 160 atoms): 47 to 287 s each on 8 vCPUs (AMD EPYC, Intel Xeon).", "r²SCAN relaxations of forms, paths and saddles in the DFT code, 34 runs (159 to 160 atoms): 14 to 234 s each on one H100.", "r²SCAN single point, with a search for lower electronic states, in the DFT code, 14 runs (159 to 160 atoms): 56 to 92 s each on one H100.", "PBEsol stresses of the perfect crystal, for its lattice, in the DFT code (2 atoms): 13 s on 16 vCPUs (AMD EPYC).", "PBEsol single point, with a search for lower electronic states, in the DFT code, 7 runs (159 to 160 atoms): 26 to 40 s each on one H100.", "RPBE stresses of the perfect crystal, for its lattice, in the DFT code (2 atoms): 13 s on 16 vCPUs (AMD EPYC).", "RPBE single point, with a search for lower electronic states, in the DFT code, 8 runs (159 to 160 atoms): 28 to 47 s each on one H100.", "PBEsol single point, with a search for lower electronic states, in the DFT code (160 atoms): 29 s on one H200.", "r²SCAN relaxations of forms, paths and saddles in the DFT code, 14 runs (95 to 96 atoms): 264 to 792 s each on 8 vCPUs (AMD EPYC 9755).", "r²SCAN single point, with a search for lower electronic states, in the DFT code, 8 runs (95 to 96 atoms): 676 to 1,490 s each on 8 vCPUs (AMD EPYC, AMD EPYC 9755).", "PBEsol single point, with a search for lower electronic states, in the DFT code, 6 runs (95 to 96 atoms): 238 to 812 s each on 8 vCPUs (AMD EPYC, AMD EPYC 9755).", "RPBE single point, with a search for lower electronic states, in the DFT code, 6 runs (95 to 96 atoms): 251 to 635 s each on 8 vCPUs (AMD EPYC, AMD EPYC 9755)."]}